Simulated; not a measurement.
{"formula": "Ba10YBi9O30", "space_group": "P-1", "property": "effective masses", "method": {"name": "r²SCAN without spin–orbit coupling or phonons, as the bare bands' conductivity masses, averaged over each edge's carriers at 300 K", "program": "The DFT code and BoltzTraP2 26.3.1", "known_error": "In our tests against HSE06 with spin–orbit coupling, r²SCAN's mean masses were 8% off for the electrons of 12 semiconductors and 13% off for the holes of nine, which were mostly too light."}, "notes": ["A carrier's mass is the harmonic mean over directions.", "The distance to the next band is the least at one k-point, among the states within 0.1 eV of the edge.", "Spin–orbit coupling on its heavy atoms can change the masses markedly.", "The calculated cell is nearly 5 copies of a smaller one. That folds the bands, so the next band can be the same one, brought from another wavevector."], "values": {"electron_mass_mₑ": 0.74, "electron_masses_by_direction_mₑ": {"at 16° from a": 0.33, "at 14° from b": 1.4, "at 13° from the normal to the ab plane": 3.5}, "electron_density_of_states_mass_mₑ": 1.6, "effective_density_of_conduction_states_at_300_K_per_cm3": 4.9e+19, "distance_to_the_next_conduction_band_eV": 0.18, "hole_mass_mₑ": 0.84, "hole_masses_by_direction_mₑ": {"at 14° from [011]": 0.62, "at 12° from the normal to the bc plane": 0.65, "at 9° from [01−1]": 2.5}, "hole_density_of_states_mass_mₑ": 1.7, "effective_density_of_valence_states_at_300_K_per_cm3": 5.4e+19, "distance_to_the_next_valence_band_eV": 0.01}, "structure": {"cell": {"a": 8.71, "b": 10.611, "c": 10.623, "alpha": 80.24, "beta": 66.13, "gamma": 66.17}, "sites": [["Ba", "2i", 0.0464, 0.301, 0.1007], ["Ba", "2i", 0.156, 0.8988, 0.2963], ["Ba", "2i", 0.2449, 0.5018, 0.5019], ["Ba", "2i", 0.3521, 0.0993, 0.6995], ["Ba", "2i", 0.4435, 0.7047, 0.9019], ["Y", "1a", 0, 0, 0], ["Bi", "1d", 0.5, 0, 0], ["Bi", "2i", 0.0998, 0.6023, 0.1987], ["Bi", "2i", 0.2, 0.2003, 0.3996], ["Bi", "2i", 0.2979, 0.8016, 0.6024], ["Bi", "2i", 0.4009, 0.4004, 0.7994], ["O", "2i", 0.0004, 0.8079, 0.1284], ["O", "2i", 0.036, 0.3327, 0.5931], ["O", "2i", 0.0679, 0.7672, 0.6165], ["O", "2i", 0.1323, 0.4287, 0.7868], ["O", "2i", 0.1615, 0.8702, 0.8094], ["O", "2i", 0.1941, 0.0059, 0.532], ["O", "2i", 0.2039, 0.3955, 0.2683], ["O", "2i", 0.2346, 0.535, 0.9918], ["O", "2i", 0.2634, 0.9742, 0.012], ["O", "2i", 0.3313, 0.6326, 0.1864], ["O", "2i", 0.3655, 0.0662, 0.207], ["O", "2i", 0.4008, 0.2058, 0.9318], ["O", "2i", 0.404, 0.5959, 0.67], ["O", "2i", 0.4344, 0.7337, 0.394], ["O", "2i", 0.4697, 0.1671, 0.4128]], "relaxed_in": "r²SCAN", "starting_structure": "a guess, made by putting other elements into another crystal's structure, and relaxing or resizing it with learned potentials"}, "ground_state": {"method": "r²SCAN", "program": "dft", "energy_above_hull_meV_per_atom": 0, "magnetic_order": "none"}, "notes_on_the_results": {"notes": ["The remaining notes are on the crystal's structure and ground state.", "At its size, the gap in r²SCAN is typically 20 to 40% too narrow, by our tests, and can be under half the real one."]}, "run_times": {"this_property": ["r²SCAN single point with band energies, 7 runs (50 atoms, 36 k-points): from 26 s (bands at 1 k-point) to 4.2 min (bands at 270 k-points) on 16 vCPUs (AMD EPYC), summing to 17 min.", "BoltzTraP2, band interpolation and Boltzmann transport (50 atoms, 6 bands, 799 irreducible k-points): 32 s on 4 vCPUs (AMD EPYC).", "Together these used 4.6 vCPU-hours."]}}